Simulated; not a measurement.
{"material": "amorphous Si₁₅Se₆₉.₇S₁₅.₃", "family": "chalcogenide glasses", "design": {"Ge": 0, "As": 0, "Sb": 0, "Si": 15, "Ga": 0, "chalcogens": {"Se": 82, "S": 18}}, "nominal_atomic_percent": {"Si": 15, "Se": 69.7, "S": 15.3}, "method": "One small cell of this glass, which a learned potential quenched from the melt. r²SCAN-D3 in the DFT code relaxed the atoms without spin, in a cell whose volume the potential had set, and HSE06 was run on the result. A gap lies between a cell's highest filled and lowest empty levels at Γ. The gap without tail states leaves about four orbitals per hundred atoms out of each band. The formation energy is from the elements' crystals, with no correction. The quench is many orders of magnitude faster than any real melt's, and the glass has no hydrogen or pores, so a deposited film may be denser or lighter. This composition may crystallise or unmix when it is really melted. In tests r²SCAN-D3 lowered the potential's resting cells by 20 to 75 meV/atom, so the potential's structures are approximate.", "check_against_measurements": "None of these values has been checked against measurements.", "atoms_in_the_cell": {"S": 12, "Se": 55, "Si": 12}, "shows_crystalline_order": false, "formation_energy_ev_per_atom": -0.154, "r2scan_gap_ev": 0.086, "r2scan_gap_without_tail_states_ev": 1.85, "hse06_gap_ev": 0.143, "hse06_gap_without_tail_states_ev": 2.446, "relaxation": {"converged": true, "steps": 45, "energy_change_ev": -5.121, "largest_force_left_ev_per_angstrom": 0.03}, "structure_from_the_learned_potential": {"cubic_cell_side_angstrom": 13.627, "positions_angstrom": {"S": [[5.283, 9.271, 3.961], [11.347, 0.81, 8.861], [6.282, 0.659, 8.717], [0.292, 4.856, 4.155], [12.153, 2.555, 9.62], [8.981, 2.414, 11.36], [12.705, 2.734, 1.615], [2.494, 3.335, 1.895], [11.765, 4.503, 12.229], [11.154, 5.828, 2.117], [6.449, 6.26, 1.621], [11.507, 0.827, 12.614]], "Se": [[7.257, 2.982, 3.488], [10.977, 7.075, 3.948], [3.424, 12.057, 2.199], [4.345, 5.51, 12.48], [5.794, 0.187, 5.251], [10.387, 11.665, 3.356], [0.866, 3.091, 12.223], [1.801, 9.968, 2.946], [12.806, 6.075, 8.66], [6.586, 6.044, 13.011], [9.725, 1.569, 7.547], [5.214, 2.36, 9.641], [5.661, 2.546, 5.159], [5.707, 6.077, 5.738], [0.951, 5.042, 7.519], [1.723, 7.41, 10.864], [1.579, 13.373, 1.616], [5.234, 8.642, 10.505], [9.19, 5.941, 6.82], [6.021, 2.949, 1.488], [4.828, 13.376, 7.354], [13.43, 1.06, 5.59], [13.344, 9.143, 13.325], [2.579, 4.737, 9.188], [10.48, 10.244, 1.469], [3.951, 3.309, 7.894], [11.379, 0.037, 2.556], [5.315, 12.145, 11.913], [10.708, 7.673, 10.93], [8.406, 9.983, 6.44], [8.807, 8.476, 9.812], [7.548, 9.838, 13.339], [7.047, 5.785, 7.655], [2.962, 8.448, 6.252], [9.003, 12.35, 10.817], [6.366, 9.478, 7.512], [8.688, 6.687, 4.46], [2.843, 1.755, 12.3], [9.891, 5.746, 12.037], [4.983, 0.817, 1.613], [0.578, 6.044, 0.621], [0.86, 9.578, 11.334], [13.583, 9.444, 7.477], [13.612, 8.35, 3.517], [10.684, 3.312, 4.517], [9.78, 10.071, 8.354], [3.254, 6.488, 3.061], [12.105, 7.648, 7.046], [12.318, 11.312, 6.814], [0.209, 12.382, 5.336], [7.986, 7.688, 2.094], [8.192, 13.562, 0.374], [9.792, 0.006, 5.777], [12.198, 11.155, 0.145], [3.815, 9.092, 0.058]], "Si": [[12.205, 4.205, 3.064], [3.752, 7.649, 11.918], [5.475, 9.926, 12.369], [3.257, 8.578, 3.996], [11.089, 2.608, 11.498], [0.753, 3.776, 0.768], [5.234, 8.343, 5.895], [2.914, 1.49, 0.94], [0.99, 6.408, 2.846], [11.379, 1.135, 4.566], [7.518, 11.987, 12.512], [9.442, 0.493, 12.191]]}}, "structure_relaxed_by_dft": {"cubic_cell_side_angstrom": 13.627, "positions_angstrom": {"S": [[5.561, 9.032, 4.255], [11.197, 0.112, 8.304], [6.134, 0.768, 8.329], [0.144, 4.748, 4.332], [12.352, 1.817, 8.537], [9.191, 2.635, 9.943], [12.669, 2.94, 1.424], [2.235, 2.444, 2.747], [12.27, 4.316, 10.91], [11.22, 5.888, 2.179], [6.293, 7.834, 1.158], [11.281, 1.079, 11.871]], "Se": [[5.645, 3.27, 5.478], [10.572, 6.912, 4.061], [4.192, 11.601, 2.682], [4.478, 6.023, 12.427], [4.095, 13.578, 5.659], [9.855, 11.749, 1.958], [1.582, 2.485, 12.787], [2.266, 9.873, 2.955], [13.018, 6.065, 8.262], [6.689, 6.405, 13.039], [9.406, 0.745, 7.176], [5.533, 2.23, 9.837], [3.553, 2.193, 5.858], [5.324, 7.009, 7.357], [0.922, 4.325, 8.04], [1.779, 7.378, 10.631], [2.844, 12.808, 1.178], [5.385, 9.101, 10.336], [8.344, 4.765, 6.436], [5.792, 3.438, 3.145], [4.484, 12.992, 7.941], [13.173, 0.472, 4.937], [13.547, 8.694, 13.528], [2.591, 4.342, 9.75], [10.733, 11.097, 13.548], [4.753, 4.195, 8.803], [10.794, 0.338, 1.843], [4.891, 12.705, 11.361], [10.483, 7.275, 12.221], [8.865, 8.773, 7.136], [8.666, 7.893, 10.853], [7.032, 10.918, 13.405], [7.356, 5.915, 8.074], [3.32, 9.538, 6.673], [8.649, 12.568, 10.439], [7.135, 10.467, 7.239], [8.267, 6.635, 3.935], [3.913, 2.397, 13.219], [10.796, 4.992, 12.476], [5.685, 1.159, 2.52], [1.477, 5.646, 1.044], [0.324, 9.123, 11.183], [13.495, 9.651, 7.335], [0.115, 8.298, 3.266], [10.638, 3.096, 4.41], [10.03, 8.906, 9.102], [3.165, 6.431, 4.327], [13.461, 7.474, 6.397], [11.854, 10.752, 6.071], [13.105, 11.816, 4.386], [8.203, 8.204, 2.041], [7.707, 1.133, 12.988], [9.487, 13.293, 5.081], [13.066, 10.91, 0.34], [3.424, 9.65, 13.172]], "Si": [[12.129, 4.189, 3.074], [3.777, 8.06, 11.581], [5.187, 10.566, 12.093], [3.447, 8.696, 4.496], [11.3, 2.519, 10.288], [1.125, 3.405, 1.199], [5.538, 9.072, 6.398], [3.616, 1.306, 1.57], [1.158, 6.315, 3.22], [11.114, 0.884, 4.033], [7.068, 12.765, 12.074], [9.231, 0.963, 11.296]]}}, "run_times": ["a learned potential's quench at 0.5 K/ps in LAMMPS, 4 melts to a run, 4 runs (399 to 400 atoms): 7,948 to 8,104 s each on 4 vCPUs (AMD EPYC).", "a learned potential's quench of 6 small cells in LAMMPS (79 atoms): 237 s on 4 vCPUs (AMD EPYC).", "r²SCAN-D3 relaxation, 6 runs (79 to 82 atoms): 292 to 588 s each on 16 vCPUs (AMD EPYC).", "r²SCAN-D3 single point, 6 runs (79 to 82 atoms): 9 to 22 s each on 16 vCPUs (AMD EPYC, Intel Xeon).", "HSE06 single point, 6 runs (79 to 82 atoms): 22 to 46 s each on 16 vCPUs (AMD EPYC)."]}